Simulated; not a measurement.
{"material": "P-3m1 MgAl₂C₂(10-11) on F-43m SiGe(110)", "family": "junctions of semiconductors and insulators", "design": {"substrate": "SiGe", "film": "MgAl2C2", "fit": 1}, "method": "One abrupt interface between two stoichiometric slabs in vacuum, at 0 K, with the film strained to the substrate. Indices are on the axes of each space group's standard setting. Each crystal was relaxed beforehand in r²SCAN+rVV10 in VASP. The learned potential PET-MAD ranked its faces and endings, and with D3 chose the arrangement, and but for magnetic metals and some other magnets set the film's thinning and inner displacements and each slab's far face, which DFT holds as they are. r²SCAN+rVV10 in our DFT code (PAW, 480 eV, dipole correction) relaxed up to 6 Å on each side of the interface, and the same atoms of each slab alone, for up to three pairs of endings. The values are those of the pair with the highest work of separation less the cost of its two cuts, which is the potential's less what the bare slabs gain in DFT. Band edges are those of the unstrained bulk crystals in HSE06, plus any spin–orbit shift from r²SCAN in VASP, lined up by the atoms' potentials in each slab's middle, and followed to the interface along any field there.", "check_against_measurements": {"summary": "The valence offsets were compared with published measurements on 103 pairs, whatever face was measured, and the conduction offsets on 40, many of them derived from measured gaps. They were 0.91 and 0.93 eV off (root mean square). Half of the valence offsets were within 0.38 eV, but 19 missed by over 1 eV, and the worst by 3.9 eV. Sorted afterwards, those with a face that is said to be made neutral by a partly filled plane, or with a warning of a field, did no better than predicting no change, and those with a gap of over 6 eV were about 1.2 eV off. The work and the dipole are unchecked. About a fifth of the library was added after this comparison: most of its magnets, ordered alloys and semimetals, every crystal of over 24 atoms, and those with Pr, Nd or a noble gas.", "properties": {"valence offset": {"bar": "missed, with a mean error in a change of 0.92 eV, against a bar of 0.35 and 1.76 for predicting no change", "least_change_taken_as_resolved": "0.95 eV"}, "conduction offset": {"bar": "missed, with a mean error in a change of 0.70 eV, against a bar of 0.35 and 1.42 for predicting no change", "least_change_taken_as_resolved": "0.95 eV"}}}, "known_limit": "Our DFT code often warns that a k-mesh, which is shifted off Γ, lacks the crystal's symmetry. For 107 bulk crystals with that warning, the HSE06 gaps were within 0.1 eV of VASP's. Its effect on the slabs is untested.", "warnings": ["Nothing tests how far the two crystals would react in time, or whether this interface could be grown. Other faces, endings or oxygen contents can give very different values."], "caution": "Some of these results are doubtful; see the notes after them.", "substrate": {"formula": "SiGe", "space_group": "F-43m", "lattice_lengths_A": [5.53, 5.53, 5.53], "face": "(110)", "cells_in_the_ending": 1, "outer_planes_before_relaxing": "SiGe, SiGe at 2.0 Å", "on_the_relaxed_bare_face": "each element's outermost atom lies at a depth of 0.0 Å for Ge and 0.8 Å for Si", "hse06_gap_eV": 1.01, "r2scan_rvv10_gap_without_spin_orbit_coupling_eV": 0.72, "spin_orbit_coupling_included": true, "bare_ionisation_energy_eV": 5.17, "bare_electron_affinity_eV": 4.16}, "film": {"formula": "MgAl2C2", "space_group": "P-3m1", "lattice_lengths_A": [3.366, 3.366, 5.76], "face": "(10-11)", "cells_in_the_ending": 1, "outer_planes_before_relaxing": "Al, MgC at 0.7 Å, C at 1.0 Å, Al at 1.6 Å", "on_the_relaxed_bare_face": "each element's outermost atom lies at a depth of 0.0 Å for Al, 0.5 Å for C and 0.6 Å for Mg", "note": "The lattice lengths are the unstrained crystal's, and the bare levels the strained film's.", "hse06_gap_eV": 2.53, "r2scan_rvv10_gap_without_spin_orbit_coupling_eV": 2.13, "spin_orbit_coupling_included": false, "bare_ionisation_energy_eV": 4.08, "bare_electron_affinity_eV": 1.56}, "fit": "2 cells of MgAl₂C₂(10-11) on 2 of SiGe(110), with [2-1-1-3] along [1-1-2], in 43.3 Å² and 122 atoms; the film is strained by +4.3% and −4.6% in the plane and +0.7% along its normal", "values": {"valence_offset_eV": -0.36, "conduction_offset_eV": 1.16, "work_of_separation_J_per_m2": 0.98, "shortest_distance_across_A": 2.51, "interface_dipole_eV": -1.45, "alignment": "straddling (type I), with the lower conduction edge in SiGe and the higher valence edge in SiGe"}, "standard_errors": {}, "definitions": {"valence_offset_eV": "The film's valence edge less the substrate's.", "conduction_offset_eV": "The film's conduction edge less the substrate's.", "work_of_separation_J_per_m2": "The energy to part the interface into two relaxed slabs, with the film still strained.", "shortest_distance_across_A": "The shortest distance between an atom of the substrate and one of the film.", "interface_dipole_eV": "How far joining raises the film's levels against the substrate's, from where a common vacuum level puts them."}, "search": ["the learned potential PET-MAD, with D3's dispersion, relaxed 32 placings, and has a work of separation of 1.26 J/m² for this one", "SiGe ends, before relaxing and in one cell of its face, in SiGe, SiGe at 2.0 Å", "MgAl₂C₂ ends, before relaxing and in one cell of its face, in Al, MgC at 0.7 Å, C at 1.0 Å, Al at 1.6 Å", "the far face of SiGe, away from the interface, is capped with hydrogen, which the count of atoms includes"], "other_endings": [], "bonding": "shortest distance across 2.51 Å (Al–Ge, the film's atom first); contacts within 1.17 times their covalent radii and 0.7 Å of both atoms' shortest: Al–Ge 2.3 per nm² at 2.51 Å, Al–Si 2.3 per nm² at 2.51 Å, Mg–Ge 2.3 per nm² at 2.89 Å", "structure": {"cell_A": [[3.911, 5.53, 0.0], [-3.911, 5.53, 0.0], [0.0, 0.0, 56.0]], "symbols": "Ge Si Ge Si Ge Si Ge Si Ge Si Ge Si Ge Si Ge Si Ge Si Ge Si Ge Si Ge Si H H Ge Si Ge Si Ge Si Ge Si Ge Si Ge Si Ge Si Ge Si Ge Si Ge Si Ge Si Ge Si H H Al C Mg C Al Al C Mg C Al Al C Mg C Al Al C Mg C Al Al C Mg C Al Al C Mg C Al Al C Mg C Al Al C Mg C Al Al C Mg C Al Al C Mg C Al Al C Mg C Al Al C Mg C Al Al C Mg C Al Al C Mg C Al", "substrate_atoms": 52, "positions_from_the_learned_potential_A": [[-1.95, 8.28, 8.07], [0.01, 6.93, 8.06], [-3.9, 5.53, 9.99], [1.96, 4.15, 9.99], [-1.95, 8.3, 11.95], [0.0, 1.38, 11.95], [0.0, 0.0, 13.9], [1.96, 4.15, 13.9], [1.96, 2.77, 15.86], [-0.0, 1.38, 15.86], [-0.0, 5.53, 17.81], [1.96, 4.15, 17.81], [1.96, 2.77, 19.77], [0.0, 1.38, 19.77], [0.0, 0.0, 21.72], [1.96, 4.15, 21.72], [-1.96, 8.3, 23.68], [0.0, 1.38, 23.68], [-0.0, 0.0, 25.63], [1.95, 4.15, 25.64], [-1.96, 8.27, 27.59], [-0.02, 1.39, 27.58], [-3.88, 5.54, 29.52], [1.86, 4.47, 29.23], [1.96, 3.64, 6.82], [0.01, 6.05, 6.85], [1.96, 8.28, 8.07], [0.01, 1.4, 8.06], [0.01, 5.53, 9.99], [-1.95, 4.15, 9.99], [-1.95, 2.77, 11.95], [0.0, 6.91, 11.95], [0.0, 5.53, 13.9], [-1.96, 4.15, 13.9], [1.96, 8.3, 15.86], [0.0, 6.91, 15.86], [-0.0, 11.06, 17.81], [-1.96, 4.15, 17.81], [1.96, 8.3, 19.77], [0.0, 6.91, 19.77], [0.0, 5.53, 21.72], [-1.96, 4.15, 21.72], [1.96, 8.3, 23.68], [0.0, 6.91, 23.68], [-0.01, 5.55, 25.66], [-1.96, 4.14, 25.64], [1.94, 8.29, 27.6], [0.02, 6.87, 27.69], [-0.12, 5.65, 29.81], [-1.97, 4.09, 29.57], [-1.95, 3.64, 6.82], [0.01, 0.52, 6.85], [1.47, 8.33, 49.18], [-2.69, 4.71, 48.73], [-0.31, 4.63, 48.61], [-0.02, 7.25, 48.37], [-0.39, 9.07, 47.66], [-2.39, 5.09, 46.76], [-0.75, 4.2, 46.08], [-0.4, 6.86, 45.88], [-0.04, 9.46, 45.72], [1.62, 8.58, 45.09], [-0.45, 4.58, 44.12], [-0.75, 6.47, 43.45], [-0.39, 9.09, 43.29], [-1.99, 3.4, 43.14], [-2.29, 5.29, 42.47], [-0.43, 6.81, 41.5], [-0.73, 8.7, 40.83], [1.58, 8.55, 40.67], [-1.97, 5.63, 40.52], [-0.31, 4.76, 39.85], [-0.41, 9.04, 38.88], [1.24, 8.16, 38.21], [-2.31, 5.25, 38.06], [0.01, 5.09, 37.9], [-0.3, 6.98, 37.22], [1.55, 8.52, 36.24], [-2.65, 4.88, 35.62], [-0.35, 4.7, 35.37], [0.02, 7.38, 35.32], [-0.32, 9.22, 34.55], [-2.35, 5.26, 33.63], [-0.68, 4.37, 33.03], [-0.4, 6.77, 32.49], [0.02, 9.68, 32.66], [-2.21, 3.27, 31.93], [3.43, 5.56, 49.18], [-0.73, 1.94, 48.73], [-2.26, 7.39, 48.61], [1.93, 4.48, 48.37], [1.56, 6.31, 47.66], [-0.43, 2.32, 46.76], [-2.7, 6.97, 46.08], [1.56, 4.09, 45.88], [1.92, 6.7, 45.72], [3.58, 5.82, 45.09], [-2.4, 7.35, 44.12], [1.21, 3.71, 43.45], [1.57, 6.32, 43.29], [-0.03, 0.64, 43.14], [-0.33, 2.53, 42.47], [1.53, 4.04, 41.5], [1.23, 5.93, 40.83], [3.54, 5.79, 40.67], [-0.01, 2.87, 40.52], [-2.27, 7.52, 39.85], [1.54, 6.27, 38.88], [3.2, 5.4, 38.21], [-0.35, 2.48, 38.06], [-1.95, 7.86, 37.9], [1.65, 4.22, 37.21], [3.5, 5.76, 36.23], [-0.7, 2.12, 35.63], [-2.3, 7.44, 35.36], [1.98, 4.61, 35.29], [1.62, 6.48, 34.54], [-0.4, 2.5, 33.63], [-2.64, 7.13, 33.01], [1.57, 4.09, 32.67], [1.99, 6.92, 32.64], [-0.24, 0.54, 31.97]], "relaxed_positions_A": [[-1.95, 8.28, 8.07], [0.01, 6.93, 8.06], [-3.9, 5.53, 9.99], [1.96, 4.15, 9.99], [-1.95, 8.3, 11.95], [0.0, 1.38, 11.95], [0.0, 0.0, 13.9], [1.96, 4.15, 13.9], [1.96, 2.77, 15.86], [0.0, 1.38, 15.86], [0.0, 5.53, 17.81], [1.96, 4.15, 17.81], [1.96, 2.77, 19.77], [0.0, 1.38, 19.77], [0.0, 0.0, 21.72], [1.96, 4.15, 21.72], [-1.96, 8.3, 23.68], [0.0, 1.38, 23.68], [0.01, 0.0, 25.63], [1.96, 4.15, 25.64], [-1.94, 8.24, 27.6], [-0.02, 1.39, 27.57], [-3.88, 5.57, 29.53], [1.87, 4.51, 29.16], [1.96, 3.64, 6.82], [0.01, 6.05, 6.85], [1.96, 8.28, 8.07], [0.01, 1.4, 8.06], [0.01, 5.53, 9.99], [-1.95, 4.15, 9.99], [-1.95, 2.77, 11.95], [0.0, 6.91, 11.95], [0.0, 5.53, 13.9], [-1.96, 4.15, 13.9], [1.96, 8.3, 15.86], [0.0, 6.91, 15.86], [0.0, 11.06, 17.81], [-1.96, 4.15, 17.81], [1.96, 8.3, 19.77], [0.0, 6.91, 19.77], [0.0, 5.53, 21.72], [-1.96, 4.15, 21.72], [1.96, 8.3, 23.68], [0.0, 6.91, 23.68], [-0.0, 5.53, 25.65], [-1.96, 4.15, 25.63], [1.96, 8.32, 27.59], [0.06, 6.86, 27.66], [-0.12, 5.62, 29.79], [-1.98, 4.09, 29.57], [-1.95, 3.64, 6.82], [0.01, 0.52, 6.85], [1.45, 8.33, 49.2], [-2.71, 4.71, 48.75], [-0.32, 4.63, 48.63], [-0.04, 7.25, 48.39], [-0.41, 9.08, 47.68], [-2.41, 5.09, 46.78], [-0.76, 4.21, 46.09], [-0.41, 6.86, 45.9], [-0.06, 9.47, 45.74], [1.61, 8.59, 45.11], [-0.47, 4.59, 44.13], [-0.77, 6.48, 43.47], [-0.41, 9.09, 43.31], [-2.0, 3.41, 43.16], [-2.31, 5.3, 42.49], [-0.45, 6.82, 41.52], [-0.75, 8.71, 40.85], [1.57, 8.56, 40.69], [-1.99, 5.64, 40.54], [-0.33, 4.76, 39.87], [-0.43, 9.04, 38.9], [1.23, 8.17, 38.23], [-2.33, 5.26, 38.07], [-0.01, 5.1, 37.92], [-0.32, 6.99, 37.25], [1.53, 8.52, 36.26], [-2.66, 4.89, 35.63], [-0.36, 4.72, 35.42], [0.01, 7.39, 35.33], [-0.33, 9.22, 34.57], [-2.35, 5.27, 33.65], [-0.68, 4.39, 33.05], [-0.39, 6.71, 32.45], [0.02, 9.72, 32.68], [-2.23, 3.29, 31.94], [3.41, 5.57, 49.2], [-0.75, 1.95, 48.75], [-2.28, 7.4, 48.63], [1.92, 4.49, 48.39], [1.55, 6.31, 47.68], [-0.45, 2.33, 46.78], [-2.72, 6.98, 46.09], [1.54, 4.1, 45.9], [1.9, 6.71, 45.74], [3.56, 5.83, 45.11], [-2.42, 7.35, 44.13], [1.19, 3.71, 43.47], [1.55, 6.33, 43.31], [-0.05, 0.64, 43.16], [-0.35, 2.54, 42.49], [1.51, 4.05, 41.52], [1.21, 5.94, 40.85], [3.52, 5.79, 40.69], [-0.03, 2.87, 40.54], [-2.29, 7.53, 39.87], [1.53, 6.28, 38.9], [3.18, 5.4, 38.23], [-0.37, 2.49, 38.07], [-1.97, 7.87, 37.92], [1.64, 4.22, 37.23], [3.48, 5.76, 36.25], [-0.71, 2.12, 35.63], [-2.31, 7.47, 35.41], [1.96, 4.62, 35.3], [1.6, 6.48, 34.56], [-0.41, 2.51, 33.65], [-2.64, 7.16, 33.01], [1.57, 4.06, 32.69], [1.99, 6.96, 32.66], [-0.26, 0.54, 31.97]], "largest_force_eV_per_A": 0.018}, "notes_on_the_results": {"warnings": ["Alone, the slab of SiGe has states deep in its gap, as a face that isn't fully reconstructed does. Its bare levels, the dipole and the work may therefore be far from a real surface's, and so may the line-up where the crystals hardly bond.", "The slab of MgAl₂C₂ carries a field, by which its levels are put 0.13 eV higher at the interface than in its middle. The values are less sure for that.", "The joined cell has next to no gap in r²SCAN, so the offsets depend on how the states there are filled."]}, "run_times": ["structure search with the learned potential PET-MAD and D3 (122 atoms): 164 s on 16 vCPUs (AMD EPYC).", "r²SCAN+rVV10 potentials and edges of a bulk crystal in our DFT code, 2 runs (2 to 5 atoms): 3 to 4 s each on 16 vCPUs (AMD EPYC).", "HSE06 band edges of a bulk crystal in our DFT code, 2 runs (2 to 5 atoms): 4 to 6 s each on 16 vCPUs (AMD EPYC).", "r²SCAN+rVV10 relaxation of a slab in our DFT code, 3 runs (52 to 122 atoms): 170 to 440 s each on 16 vCPUs (AMD EPYC, Intel Xeon).", "r²SCAN+rVV10 single point of a slab in our DFT code, 3 runs (52 to 122 atoms): 17 to 120 s each on 16 vCPUs (AMD EPYC, Intel Xeon)."]}